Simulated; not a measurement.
{"material": "Fm-3m ZrO₂(111) on P2₁/m V₂O₅(001)", "family": "junctions of semiconductors and insulators", "design": {"substrate": "V2O5", "film": "ZrO2 Fm-3m", "fit": 1}, "method": "One abrupt interface between two stoichiometric slabs in vacuum, at 0 K, with the film strained to the substrate. Indices are on the axes of each space group's standard setting. Each crystal was relaxed beforehand in r²SCAN+rVV10 in VASP. The learned potential PET-MAD ranked its faces and endings, and with D3 chose the arrangement, and but for magnetic metals and some other magnets set the film's thinning and inner displacements and each slab's far face, which DFT holds as they are. r²SCAN+rVV10 in our DFT code (PAW, 480 eV, dipole correction) relaxed up to 6 Å on each side of the interface, and the same atoms of each slab alone, for up to three pairs of endings. The values are those of the pair with the highest work of separation less the cost of its two cuts, which is the potential's less what the bare slabs gain in DFT. Band edges are those of the unstrained bulk crystals in HSE06, plus any spin–orbit shift from r²SCAN in VASP, lined up by the atoms' potentials in each slab's middle, and followed to the interface along any field there.", "check_against_measurements": {"summary": "The valence offsets were compared with published measurements on 103 pairs, whatever face was measured, and the conduction offsets on 40, many of them derived from measured gaps. They were 0.91 and 0.93 eV off (root mean square). Half of the valence offsets were within 0.38 eV, but 19 missed by over 1 eV, and the worst by 3.9 eV. Sorted afterwards, those with a face that is said to be made neutral by a partly filled plane, or with a warning of a field, did no better than predicting no change, and those with a gap of over 6 eV were about 1.2 eV off. The work and the dipole are unchecked. About a fifth of the library was added after this comparison: most of its magnets, ordered alloys and semimetals, every crystal of over 24 atoms, and those with Pr, Nd or a noble gas.", "properties": {"valence offset": {"bar": "missed, with a mean error in a change of 0.92 eV, against a bar of 0.35 and 1.76 for predicting no change", "least_change_taken_as_resolved": "0.95 eV"}, "conduction offset": {"bar": "missed, with a mean error in a change of 0.70 eV, against a bar of 0.35 and 1.42 for predicting no change", "least_change_taken_as_resolved": "0.95 eV"}}}, "known_limit": "Our DFT code often warns that a k-mesh, which is shifted off Γ, lacks the crystal's symmetry. For 107 bulk crystals with that warning, the HSE06 gaps were within 0.1 eV of VASP's. Its effect on the slabs is untested.", "warnings": ["Nothing tests how far the two crystals would react in time, or whether this interface could be grown. Other faces, endings or oxygen contents can give very different values."], "caution": "Some of these results are doubtful; see the notes after them.", "substrate": {"formula": "V2O5", "space_group": "P2_1/m", "lattice_lengths_A": [6.248, 3.549, 6.996], "face": "(001)", "cells_in_the_ending": 1, "outer_planes_before_relaxing": "O, VO at 1.5 Å, O₂ at 2.2 Å, V at 2.8 Å", "on_the_relaxed_bare_face": "each element's outermost atom lies at a depth of 0.0 Å for O and 1.5 Å for V", "hse06_gap_eV": 2.83, "r2scan_rvv10_gap_without_spin_orbit_coupling_eV": 1.75, "spin_orbit_coupling_included": false, "bare_ionisation_energy_eV": 9.77, "bare_electron_affinity_eV": 6.94}, "film": {"formula": "ZrO2", "space_group": "Fm-3m", "lattice_lengths_A": [5.081, 5.081, 5.081], "face": "(111)", "cells_in_the_ending": 1, "outer_planes_before_relaxing": "O, Zr at 0.7 Å, O at 1.5 Å, O at 2.9 Å", "on_the_relaxed_bare_face": "each element's outermost atom lies at a depth of 0.0 Å for O and 0.8 Å for Zr", "note": "The lattice lengths are the unstrained crystal's, and the bare levels the strained film's.", "hse06_gap_eV": 5.0, "r2scan_rvv10_gap_without_spin_orbit_coupling_eV": 3.89, "spin_orbit_coupling_included": true, "bare_ionisation_energy_eV": 7.91, "bare_electron_affinity_eV": 2.91}, "fit": "2 cells of ZrO₂(111) on 1 of V₂O₅(001), with [10-1] along [010], in 22.2 Å² and 84 atoms; the film is strained by +0.4% and −1.2% in the plane and +0.6% along its normal", "values": {"valence_offset_eV": 1.82, "conduction_offset_eV": 3.98, "work_of_separation_J_per_m2": 0.45, "shortest_distance_across_A": 2.35, "interface_dipole_eV": -0.05, "alignment": "staggered (type II), with the lower conduction edge in V₂O₅ and the higher valence edge in ZrO₂"}, "standard_errors": {"valence_offset_eV": 0.2, "conduction_offset_eV": 0.2, "interface_dipole_eV": 0.2}, "definitions": {"valence_offset_eV": "The film's valence edge less the substrate's.", "conduction_offset_eV": "The film's conduction edge less the substrate's.", "work_of_separation_J_per_m2": "The energy to part the interface into two relaxed slabs, with the film still strained.", "shortest_distance_across_A": "The shortest distance between an atom of the substrate and one of the film.", "interface_dipole_eV": "How far joining raises the film's levels against the substrate's, from where a common vacuum level puts them.", "standard_errors": "Rough allowances for tied endings, a field in a slab, charge in r²SCAN's bands or a semimetal's gap on the k-mesh. They aren't statistical, and leave out the method's own error."}, "search": ["the learned potential PET-MAD, with D3's dispersion, relaxed 32 placings, and has a work of separation of 0.69 J/m² for this one", "V₂O₅ ends, before relaxing and in one cell of its face, in O, VO at 1.5 Å, O₂ at 2.2 Å, V at 2.8 Å", "ZrO₂ ends, before relaxing and in one cell of its face, in O, Zr at 0.7 Å, O at 1.5 Å, O at 2.9 Å"], "other_endings": [], "bonding": "shortest distance across 2.35 Å (Zr–O, the film's atom first); contacts within 1.17 times their covalent radii and 0.7 Å of both atoms' shortest: Zr–O 4.5 per nm² at 2.35 Å", "structure": {"cell_A": [[3.549, 0.0, 0.0], [0.0, 6.248, 0.0], [0.0, 0.0, 56.0]], "symbols": "O O V O O V O O V O O V O O O O V O O V O O V O O V O O O O V O O V O O V O O V O O O Zr O O Zr O O Zr O O Zr O O Zr O O Zr O O Zr O O Zr O O Zr O O Zr O O Zr O O Zr O O Zr O O Zr O", "substrate_atoms": 42, "positions_from_the_learned_potential_A": [[2.66, 1.88, 7.13], [2.66, 5.88, 8.51], [2.66, 1.48, 8.63], [0.89, 1.51, 9.24], [2.66, 3.38, 9.37], [2.66, 4.91, 9.93], [0.88, 5.21, 10.39], [2.66, 0.82, 10.87], [0.88, 1.13, 11.32], [0.89, 2.66, 11.84], [2.66, 4.53, 12.02], [0.88, 4.57, 12.62], [0.89, 0.15, 12.75], [2.66, 1.95, 14.12], [0.89, 4.15, 14.13], [2.66, 5.95, 15.5], [2.66, 1.55, 15.64], [0.89, 1.56, 16.24], [2.66, 3.43, 16.4], [2.66, 4.97, 16.93], [0.89, 5.29, 17.4], [2.66, 0.85, 17.84], [0.89, 1.16, 18.31], [0.89, 2.71, 18.84], [2.66, 4.58, 19.0], [0.89, 4.58, 19.6], [0.89, 0.19, 19.74], [2.66, 1.99, 21.11], [0.89, 4.18, 21.12], [2.66, 6.02, 22.52], [2.66, 1.62, 22.63], [0.89, 1.64, 23.25], [2.66, 3.5, 23.39], [2.66, 5.03, 23.92], [0.89, 5.34, 24.41], [2.66, 0.98, 24.88], [0.89, 1.31, 25.28], [0.89, 2.82, 25.84], [2.66, 4.69, 25.99], [0.88, 4.78, 26.57], [0.89, 0.31, 26.75], [0.88, 4.3, 28.09], [0.88, 0.31, 48.87], [0.88, 4.42, 48.07], [2.65, 5.5, 47.32], [0.88, 4.43, 45.91], [2.66, 5.47, 45.16], [0.88, 0.27, 44.43], [2.65, 5.45, 42.96], [0.88, 0.25, 42.22], [0.88, 4.42, 41.48], [0.88, 0.24, 40.01], [0.88, 4.41, 39.27], [2.65, 5.46, 38.52], [0.88, 4.41, 37.06], [2.65, 5.45, 36.32], [0.88, 0.25, 35.57], [2.65, 5.52, 34.08], [0.88, 0.26, 33.37], [0.88, 4.3, 32.71], [0.88, 0.08, 31.3], [0.89, 4.47, 30.36], [2.65, 5.64, 29.59], [2.66, 3.43, 48.87], [2.65, 1.29, 48.07], [0.88, 2.38, 47.32], [2.66, 1.3, 45.91], [0.88, 2.35, 45.16], [2.65, 3.39, 44.43], [0.88, 2.33, 42.96], [2.65, 3.37, 42.22], [2.65, 1.29, 41.48], [2.65, 3.37, 40.01], [2.65, 1.29, 39.27], [0.88, 2.33, 38.52], [2.65, 1.28, 37.06], [0.88, 2.33, 36.32], [2.65, 3.37, 35.57], [0.88, 2.24, 34.16], [2.66, 3.37, 33.32], [2.66, 1.4, 32.54], [2.66, 3.54, 31.08], [2.66, 1.27, 30.42], [0.88, 2.16, 29.76]], "relaxed_positions_A": [[2.66, 1.88, 7.13], [2.66, 5.88, 8.51], [2.66, 1.48, 8.63], [0.89, 1.51, 9.24], [2.66, 3.38, 9.37], [2.66, 4.91, 9.93], [0.88, 5.21, 10.39], [2.66, 0.82, 10.87], [0.88, 1.13, 11.32], [0.89, 2.66, 11.84], [2.66, 4.53, 12.02], [0.88, 4.57, 12.62], [0.89, 0.15, 12.75], [2.66, 1.95, 14.12], [0.89, 4.15, 14.13], [2.66, 5.95, 15.5], [2.66, 1.55, 15.64], [0.89, 1.56, 16.24], [2.66, 3.43, 16.4], [2.66, 4.97, 16.93], [0.89, 5.29, 17.4], [2.66, 0.85, 17.84], [0.89, 1.16, 18.31], [0.89, 2.71, 18.84], [2.66, 4.58, 19.0], [0.89, 4.58, 19.6], [0.89, 0.19, 19.74], [2.66, 1.99, 21.11], [0.89, 4.18, 21.12], [2.66, 6.01, 22.5], [2.66, 1.62, 22.63], [0.89, 1.63, 23.23], [2.66, 3.5, 23.38], [2.66, 5.03, 23.92], [0.89, 5.34, 24.4], [2.66, 0.94, 24.85], [0.89, 1.25, 25.3], [0.89, 2.78, 25.85], [2.66, 4.66, 25.98], [0.88, 4.7, 26.57], [0.89, 0.28, 26.74], [0.88, 4.28, 28.09], [0.88, 0.31, 48.9], [0.88, 4.42, 48.09], [2.66, 5.51, 47.34], [0.88, 4.43, 45.93], [2.66, 5.48, 45.18], [0.88, 0.27, 44.45], [2.66, 5.45, 42.98], [0.88, 0.25, 42.24], [0.88, 4.42, 41.5], [0.88, 0.25, 40.03], [0.88, 4.42, 39.29], [2.66, 5.46, 38.55], [0.88, 4.41, 37.08], [2.66, 5.46, 36.34], [0.88, 0.26, 35.6], [2.66, 5.51, 34.08], [0.88, 0.27, 33.4], [0.88, 4.3, 32.69], [0.88, 0.1, 31.3], [0.88, 4.46, 30.44], [2.66, 5.62, 29.6], [2.66, 3.44, 48.9], [2.66, 1.3, 48.09], [0.88, 2.38, 47.34], [2.66, 1.31, 45.93], [0.89, 2.36, 45.18], [2.66, 3.4, 44.45], [0.88, 2.33, 42.98], [2.66, 3.38, 42.24], [2.66, 1.3, 41.5], [2.66, 3.37, 40.03], [2.66, 1.29, 39.29], [0.88, 2.34, 38.55], [2.66, 1.29, 37.08], [0.88, 2.33, 36.34], [2.66, 3.38, 35.6], [0.88, 2.26, 34.16], [2.66, 3.37, 33.36], [2.66, 1.39, 32.56], [2.66, 3.51, 31.09], [2.66, 1.27, 30.44], [0.88, 2.16, 29.74]], "largest_force_eV_per_A": 0.038}, "notes_on_the_results": {"warnings": ["In r²SCAN's narrower gaps the two crystals' bands overlap, so charge that passes between them may make the offsets too small."]}, "run_times": ["structure search with the learned potential PET-MAD and D3 (84 atoms): 204 s on 16 vCPUs (Intel Xeon).", "r²SCAN+rVV10 potentials and edges of a bulk crystal in our DFT code, 2 runs (3 to 14 atoms): 3 to 6 s each on 16 vCPUs (AMD EPYC).", "HSE06 band edges of a bulk crystal in our DFT code, 2 runs (3 to 14 atoms): 7 to 11 s each on 16 vCPUs (AMD EPYC, Intel Xeon).", "r²SCAN+rVV10 relaxation of a slab in our DFT code, 3 runs (42 to 84 atoms): 42 to 460 s each on 16 vCPUs (AMD EPYC, Intel Xeon).", "r²SCAN+rVV10 single point of a slab in our DFT code, 3 runs (42 to 84 atoms): 20 to 87 s each on 16 vCPUs (AMD EPYC, Intel Xeon)."]}